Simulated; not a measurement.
{"property": "ideal tensile strength", "host": "Ru", "host_structure": "hcp", "load": "tension along [0 0 0 1]", "guest": "Li on 1 of 16 Ru sites", "cell": "Ru15Li", "series": ["The ideal strength of hcp Ru in tension along [0 0 0 1], with a guest on 1 of 16 Ru sites", "The ideal strength of hcp Ru in tension along [0 0 0 1], by its share of Li on Ru sites"], "definition": "The crystal is stretched along [0 0 0 1], which is z, with its atoms and the other five stresses relaxed. The x axis is along [2 -1 -1 0]. The guests form an ordered, neutral superlattice, whether or not so much would dissolve. Its planes of guests can set the peak, so a random solution's strength may be quite different. The ideal strength is the first peak of the true stress against the engineering strain, along a path that keeps the cell's periodicity and the symmetry that the load leaves. It is an upper bound for a crystal with no defects, and real ones usually fail far below it.", "method": "r²SCAN, PBEsol and RPBE each relaxed the crystal and followed its own path, in VASP 6.6.1 (a patched build), in a cell of 16 atoms with 486 k-points and Methfessel–Paxton smearing of 0.2 eV. All values are from plane waves to 600 eV and the PAW datasets Ru_sv_GW and Li_sv_GW. Stresses were corrected for the basis's Pulay stress. An optimiser of ours relaxed whatever the load's symmetry leaves free, until what was left should change the stress by about 1% or 0.02 GPa, though a point, even the peak, can be some 6% high where the crystal is about to give way. The highest point was then nudged, within that symmetry, and relaxed again more tightly. A fall of under 2% or 0.12 GPa isn't counted as a peak. The peak is the highest calculated point, so its strain can be off by half a step, and its stress can be about 2% low. The runs had no spin. With no load, the cell was also relaxed from a shake, which found nothing over 0.015 eV lower. The pure host that it's compared with was followed in the same supercell, with only the symmetry of the guest's site, so that it too can give way by a soft phonon that those allow. The pure host's path, on its own usual k-mesh, was tested near its highest stress, and further back if it was unstable there. The test took the phonons by finite displacements (Phonopy), at the 18 wavevectors of a supercell of 36 atoms with 216 k-points, and long waves in every direction from the elastic constants under that stress. It misses instabilities at other wavevectors, and any that has healed by that strain. Wavevectors are in the conventional cell's reciprocal vectors. There is no spin–orbit coupling, zero-point motion or temperature.", "known_errors": "Values of this sort haven't been checked against measurements. In a sample of cases, a finer k-mesh with less smearing moved most peaks by under 1%, but several metals' by up to 7%. Where a curve pauses, the mesh can also decide whether that pause counts as the first peak, and so change the value severalfold. Single points in a second code, our DFT code, on the same structures gave most peak stresses within 2%, and all over 1 GPa within 6%. A metal's first slope is less certain than its peak. In tests of a metal with a guest, the finer mesh moved changes from the pure host of under 20% by up to 2 percentage points, so a smaller change means little.", "doubts": ["Some of these results are doubtful; see the notes after them."], "peak_stress_GPa": {"r2SCAN": 31.1, "PBEsol": 33.8, "RPBE": 28.0}, "agreement": "The methods span 5.8 GPa, or 19% of their mean size.", "strain_at_the_peak_percent": {"r2SCAN": 15.0, "PBEsol": 15.0, "RPBE": 15.0}, "how_the_path_ends": {"r2SCAN, PBEsol and RPBE": "The stress passes through a smooth peak."}, "earlier_instability": "Whether a distortion that the path forbids sets in earlier wasn't tested. In r²SCAN, in the pure host, the path becomes unstable at about 7.2% strain and 34.7 GPa, which is 65% of its highest stress of 53.2 in its own cell, by a soft phonon at q = (0, 0.333, 0). So the guest's cell may not reach its peak either.", "pure_host_peak_stress_on_the_same_k_points_GPa": {"r2SCAN": 45.5, "PBEsol": 47.7, "RPBE": 39.8}, "change_from_the_pure_host_percent": {"r2SCAN": -31.6, "PBEsol": -29.0, "RPBE": -29.6}, "agreement_on_the_change": "The methods agree on the sign. They span 2.6 percentage points, or 9% of their mean size.", "unstrained_crystal": {"space_group": "P-6m2 (187)", "conventional_cell_to_which_the_indices_refer_as_a_mean_over_the_supercell": {"r2SCAN": {"a_ang": 2.7, "c_ang": 4.246, "gamma": 120.0}, "PBEsol": {"a_ang": 2.687, "c_ang": 4.233, "gamma": 120.0}, "RPBE": {"a_ang": 2.731, "c_ang": 4.299, "gamma": 120.0}}, "volume_that_the_guest_adds_good_to_about_1_r2SCAN_ang3": -1.4, "structure_r2SCAN": {"cell_ang": [[5.4, 0.0, 0.0], [-2.7, 4.677, 0.0], [0.0, 0.0, 8.492]], "atoms_ang": ["Ru 1.334 0.789 3.194", "Ru 0.000 1.559 5.307", "Ru 1.334 0.789 7.421", "Ru -1.349 3.898 1.061", "Ru 0.000 3.099 3.194", "Ru -1.353 3.895 5.307", "Ru 0.000 3.099 7.421", "Ru 2.700 1.558 1.061", "Ru 4.067 0.789 3.194", "Ru 2.700 1.563 5.307", "Ru 4.067 0.789 7.421", "Ru 1.349 3.898 1.061", "Ru 2.700 3.118 3.178", "Ru 1.353 3.895 5.307", "Ru 2.700 3.118 7.437", "Li 0.000 1.559 1.061"]}}, "path_r2SCAN": {"columns": ["strain_percent", "stress_GPa", "energy_meV_per_atom", "volume_change_percent", "strain_along_x_percent", "strain_along_y_percent", "the_Ru–Ru_bond_that_stretches_most_ang"], "rows": ["0.0 | 0.0 | 0.0 | 0.0 | 0.0 | 0.0 | 2.637", "1.0 | 4.75 | 2.0 | 0.5 | -0.2 | -0.2 | 2.654", "2.5 | 11.3 | 12.0 | 1.3 | -0.6 | -0.6 | 2.681", "5.0 | 20.5 | 44.9 | 2.8 | -1.1 | -1.1 | 2.736", "7.5 | 26.7 | 93.2 | 4.3 | -1.5 | -1.5 | 2.825", "10.0 | 29.3 | 150.0 | 5.8 | -1.9 | -1.9 | 2.939", "12.5 | 30.7 | 209.9 | 7.3 | -2.3 | -2.3 | 3.039", "15.0 | 31.1 | 271.2 | 8.8 | -2.8 | -2.8 | 3.126", "17.5 | 30.6 | 332.3 | 10.2 | -3.1 | -3.1 | 3.207", "20.0 | 29.5 | 391.4 | 11.6 | -3.6 | -3.6 | 3.285"]}, "path_PBEsol_strain_percent_and_stress_GPa": "0.0 0.01; 1.0 4.96; 2.5 11.8; 5.0 21.5; 7.5 28.5; 10.0 31.8; 12.5 33.4; 15.0 33.8; 17.5 33.4; 20.0 32.2", "path_RPBE_strain_percent_and_stress_GPa": "0.0 0.0; 1.0 4.26; 2.5 10.1; 5.0 18.3; 7.5 23.9; 10.0 26.6; 12.5 27.7; 15.0 28.0; 17.5 27.6; 20.0 26.5", "at_the_highest_stress_r2SCAN": {"space_group": "P-6m2 (187)", "stresses_xx_yy_zz_yz_xz_xy_GPa_tension_positive": [-0.03, -0.03, 31.1, 0.0, 0.0, 0.0], "bonds_in_the_cell_with_their_lengths_unstrained_and_here_ang": ["6 Ru–Ru: 2.64 to 3.13", "6 Ru–Li: 2.63 to 3.08", "12 Ru–Ru: 2.65 to 3.07", "12 Ru–Ru: 2.63 to 2.69", "6 Ru–Ru: 2.62 to 2.67", "6 Ru–Ru: 2.63 to 2.63", "3 Ru–Ru: 2.71 to 2.70", "5 more sets", "6 Ru–Ru: 2.73 to 2.63", "3 Ru–Ru: 2.70 to 2.56", "3 Ru–Ru: 2.69 to 2.55"], "structure": {"cell_ang": [[5.252, 0.0, 0.0], [-2.626, 4.548, 0.0], [0.0, 0.0, 9.766]], "atoms_ang": ["Ru 1.309 0.760 3.903", "Ru 0.000 1.516 6.103", "Ru 1.309 0.760 8.304", "Ru -1.282 3.808 1.221", "Ru 0.000 3.028 3.903", "Ru -1.352 3.768 6.103", "Ru 0.000 3.028 8.304", "Ru 2.626 1.481 1.221", "Ru 3.943 0.760 3.903", "Ru 2.626 1.561 6.103", "Ru 3.943 0.760 8.304", "Ru 1.282 3.808 1.221", "Ru 2.626 3.032 3.345", "Ru 1.352 3.768 6.103", "Ru 2.626 3.032 8.862", "Li 0.000 1.516 1.221"]}}, "notes_on_the_results": {"doubts": ["At the highest stress, r²SCAN has a state with moments of up to 0.62 μB that is 5.4 meV an atom lower. On the same structure its stress is about 30.0 GPa, against 31.1 without spin."]}, "run_times": ["r²SCAN relaxation of the crystal, in VASP, 2 runs (2 atoms): 38 to 491 s each on 16 vCPUs (AMD EPYC).", "r²SCAN relaxations of the crystal with its guest, in VASP (16 atoms): 4,101 s on 32 vCPUs (AMD EPYC).", "r²SCAN relaxations along the path, in VASP, 12 runs (16 atoms): 1,295 to 2,162 s each on 32 vCPUs (AMD EPYC, Intel Xeon).", "r²SCAN relaxations along the path, in VASP (2 atoms): 994 s on 16 vCPUs (AMD EPYC).", "r²SCAN phonons and stiffness of the unstrained crystal, in VASP (36 atoms): 9,406 s on 32 vCPUs (AMD EPYC).", "r²SCAN phonons and stiffness of the strained crystal, in VASP, 4 runs (36 atoms): 5,567 to 13,178 s each on 32 vCPUs (AMD EPYC, Intel Xeon).", "r²SCAN relaxation of the crystal, in VASP (16 atoms): 401 s on 32 vCPUs (Intel Xeon).", "r²SCAN single point at the peak, and a trial of moments, in VASP (16 atoms): 1,714 s on 32 vCPUs (AMD EPYC).", "PBEsol relaxation of the crystal, in VASP, 2 runs (16 atoms): 425 to 475 s each on 32 vCPUs (AMD EPYC).", "PBEsol relaxations along the path, in VASP, 8 runs (16 atoms): 1,246 to 1,646 s each on 32 vCPUs (AMD EPYC, Intel Xeon).", "RPBE relaxation of the crystal, in VASP, 2 runs (16 atoms): 313 to 800 s each on 32 vCPUs (AMD EPYC).", "RPBE relaxations along the path, in VASP, 8 runs (16 atoms): 1,304 to 1,871 s each on 32 vCPUs (AMD EPYC, Intel Xeon)."]}